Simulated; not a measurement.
{"formula": "LaYV2O8", "space_group": "I-4m2", "property": "band gap", "method": {"name": "HSE06, without phonons or spin–orbit coupling, but for the values that name the coupling", "program": "dft"}, "notes": ["Coordinates of k are in the reciprocal axes of the conventional cell."], "structure": {"cell": {"a": 7.304, "c": 6.412}, "sites": [["La", "2a", 0, 0, 0], ["Y", "2c", 0, 0.5, 0.25], ["V", "2b", 0, 0, 0.5], ["V", "2d", 0, 0.5, 0.75], ["O", "8i", 0.1848, 0, 0.6645], ["O", "8i", 0.3242, 0, 0.0747]], "relaxed_in": "r²SCAN", "starting_structure": "a guess, made by putting other elements into another crystal's structure, and relaxing or resizing it with learned potentials"}, "values": {"band_gap_eV": 4.54, "gap_type": "direct", "valence_top_at": "Γ", "conduction_bottom_at": "Γ", "least_direct_gap_eV": 4.54, "band_gap_with_spin_orbit_eV": 4.54}, "ground_state": {"method": "r²SCAN", "program": "dft", "energy_above_hull_meV_per_atom": 18, "band_gap_eV": 3.39, "magnetic_order": "none"}, "notes_on_the_results": {"notes": ["The valence bands are as high at the zone-boundary point k = (0.5, 0, 0.5), to within 0.01 eV.", "Spin–orbit coupling doesn't change the gap in r²SCAN on this structure, and so is taken not to change HSE06's."], "on_the_method": {"known_error": "In our tests on 35 oxides of early transition metals to which it gave over 4 eV, HSE06's gap was always wider than the measured one, mostly an edge of absorption, by 1.0 eV on average."}}, "run_times": {"this_property": ["HSE06 single point with band energies (12 atoms, 3×3×3 k-mesh, bands at 5 k-points): 21 s on 16 vCPUs (AMD EPYC).", "r²SCAN+SOC single point with band energies (12 atoms, 4×4×4 k-mesh, with a search for the band edges over many further k-points): 20 s on 16 vCPUs (AMD EPYC).", "Together these used 11 vCPU-minutes.", "Of these, the runs added for a study of the band edges with spin–orbit coupling (methods run: r²SCAN+SOC) used 5.3 vCPU-minutes.", "A calculation may also rest on runs that weren't added for it."]}}